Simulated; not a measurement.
{"formula": "FrCmTe4", "space_group": "P4/nbm", "property": "Bader charges", "method": {"name": "r²SCAN+rVV10, with Bader's analysis of the density", "program": "our DFT code", "known_error": "In our tests on over 100 crystals, our DFT code's and VASP's mean charges of an element differed by 0.01 e in the median, and by about 0.3 e at most, in perchlorates, where our DFT code's match a calculation with all the electrons."}, "notes": ["A Bader charge is not an oxidation state: in a salt it's usually smaller, and in an alloy it also counts how the atoms share the space.", "Our own script averages the atoms' charges, and gives any maximum of the density on a bond between two like atoms of a non-metal or metalloid to those atoms.", "The values leave out spin–orbit coupling.", "The remaining notes are on the crystal's structure and ground state.", "Nearly all the compounds of Cm and Fr from which the hull is built are copies of like elements' compounds, so a missing competing phase is likelier than usual.", "Without spin–orbit coupling, a narrow gap in r²SCAN+rVV10 of a compound of Sb, Te, Hg or Tl can be too wide as well as too narrow.", "r²SCAN+rVV10 can choose the wrong magnetic order, or give one to a crystal that really has none."], "caution": "The crystal's structure or ground state is in some doubt; see the notes after the results.", "structure": {"origin_choice": 2, "cell": {"a": 6.912, "c": 9.616}, "sites": [["Fr", "2a", 0.25, 0.25, 0], ["Cm", "2b", 0.25, 0.25, 0.5], ["Te", "8m", 0.1069, 0.8931, 0.3075]], "relaxed_in": "r²SCAN+rVV10", "starting_structure": "a guess, made by putting other elements into another crystal's structure, with its cell estimated from like compounds, by learned potentials and a fit to DFT's volumes"}, "values": {"mean_charges_e": {"Fr": 0.78, "Cm": 1.61, "Te": -0.6}, "mean_basin_volumes_Å3": {"Fr": 45.8, "Cm": 21.5, "Te": 39.7}}, "ground_state": {"method": "r²SCAN+rVV10", "program": "our DFT code", "energy_above_hull_meV_per_atom": 0, "magnetic_order": "antiferromagnetic"}, "notes_on_the_results": {"notes": ["The remaining notes are on the crystal's structure and ground state.", "The ground state's band edges weren't searched for again with spin–orbit coupling, so its gap with that may be too wide."]}, "run_times": {"this_property": ["Our DFT code, r²SCAN+rVV10 single point with Bader charges (24 atoms, 48 k-points, spin-polarised): 2.2 min on 16 vCPUs (Intel Xeon)."]}}